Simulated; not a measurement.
{"material": "Fm-3m Rb₂Te(110) on Cmcm AgCuS(010)", "family": "junctions of semiconductors and insulators", "design": {"substrate": "AgCuS", "film": "Rb2Te", "fit": 1}, "method": "One abrupt interface between two stoichiometric slabs in vacuum, at 0 K, with the film strained to the substrate. Indices are on the axes of each space group's standard setting. Each crystal was relaxed beforehand in r²SCAN+rVV10 in VASP. The learned potential PET-MAD ranked its faces and endings, and with D3 chose the arrangement, and but for magnetic metals and some other magnets set the film's thinning and inner displacements and each slab's far face, which DFT holds as they are. r²SCAN+rVV10 in our DFT code (PAW, 480 eV, dipole correction) relaxed up to 6 Å on each side of the interface, and the same atoms of each slab alone, for up to three pairs of endings. The values are those of the pair with the highest work of separation less the cost of its two cuts, which is the potential's less what the bare slabs gain in DFT. Band edges are those of the unstrained bulk crystals in HSE06, plus any spin–orbit shift from r²SCAN in VASP, lined up by the atoms' potentials in each slab's middle, and followed to the interface along any field there.", "check_against_measurements": {"summary": "The valence offsets were compared with published measurements on 103 pairs, whatever face was measured, and the conduction offsets on 40, many of them derived from measured gaps. They were 0.91 and 0.93 eV off (root mean square). Half of the valence offsets were within 0.38 eV, but 19 missed by over 1 eV, and the worst by 3.9 eV. Sorted afterwards, those with a face that is said to be made neutral by a partly filled plane, or with a warning of a field, did no better than predicting no change, and those with a gap of over 6 eV were about 1.2 eV off. The work and the dipole are unchecked. About a fifth of the library was added after this comparison: most of its magnets, ordered alloys and semimetals, every crystal of over 24 atoms, and those with Pr, Nd or a noble gas.", "properties": {"valence offset": {"bar": "missed, with a mean error in a change of 0.92 eV, against a bar of 0.35 and 1.76 for predicting no change", "least_change_taken_as_resolved": "0.95 eV"}, "conduction offset": {"bar": "missed, with a mean error in a change of 0.70 eV, against a bar of 0.35 and 1.42 for predicting no change", "least_change_taken_as_resolved": "0.95 eV"}}}, "known_limit": "Our DFT code often warns that a k-mesh, which is shifted off Γ, lacks the crystal's symmetry. For 107 bulk crystals with that warning, the HSE06 gaps were within 0.1 eV of VASP's. Its effect on the slabs is untested.", "warnings": ["Nothing tests how far the two crystals would react in time, or whether this interface could be grown. Other faces, endings or oxygen contents can give very different values."], "caution": "Some of these results are doubtful; see the notes after them.", "substrate": {"formula": "AgCuS", "space_group": "Cmcm", "lattice_lengths_A": [3.934, 6.718, 8.112], "face": "(010)", "cells_in_the_ending": 1, "outer_planes_before_relaxing": "S, Ag₂Cu at 1.3 Å, Cu at 1.6 Å, S at 2.7 Å", "on_the_relaxed_bare_face": "each element's outermost atom lies at a depth of 0.0 Å for S, 1.0 Å for Cu and 1.3 Å for Ag", "hse06_gap_eV": 1.13, "r2scan_rvv10_gap_without_spin_orbit_coupling_eV": 0.47, "spin_orbit_coupling_included": true, "bare_ionisation_energy_eV": 5.83, "bare_electron_affinity_eV": 4.7}, "film": {"formula": "Rb2Te", "space_group": "Fm-3m", "lattice_lengths_A": [8.488, 8.488, 8.488], "face": "(110)", "cells_in_the_ending": 1, "outer_planes_before_relaxing": "Rb₂Te, Rb₂Te at 3.0 Å", "on_the_relaxed_bare_face": "each element's outermost atom lies at a depth of 0.0 Å for Rb and 0.1 Å for Te", "note": "The lattice lengths are the unstrained crystal's, and the bare levels the strained film's.", "hse06_gap_eV": 2.52, "r2scan_rvv10_gap_without_spin_orbit_coupling_eV": 2.21, "spin_orbit_coupling_included": true, "bare_ionisation_energy_eV": 4.17, "bare_electron_affinity_eV": 1.65}, "fit": "2 cells of Rb₂Te(110) on 3 of AgCuS(010), with [001] along [001], in 95.7 Å² and 162 atoms; the film is strained by −1.7% and −4.4% in the plane and +2.9% along its normal", "values": {"valence_offset_eV": -0.6, "conduction_offset_eV": 0.79, "work_of_separation_J_per_m2": 0.72, "shortest_distance_across_A": 2.52, "interface_dipole_eV": -2.26, "alignment": "straddling (type I), with the lower conduction edge in AgCuS and the higher valence edge in AgCuS"}, "standard_errors": {}, "definitions": {"valence_offset_eV": "The film's valence edge less the substrate's.", "conduction_offset_eV": "The film's conduction edge less the substrate's.", "work_of_separation_J_per_m2": "The energy to part the interface into two relaxed slabs, with the film still strained.", "shortest_distance_across_A": "The shortest distance between an atom of the substrate and one of the film.", "interface_dipole_eV": "How far joining raises the film's levels against the substrate's, from where a common vacuum level puts them."}, "search": ["the learned potential PET-MAD, with D3's dispersion, relaxed 32 placings, and has a work of separation of 0.79 J/m² for this one", "AgCuS ends, before relaxing and in one cell of its face, in S, Ag₂Cu at 1.3 Å, Cu at 1.6 Å, S at 2.7 Å", "Rb₂Te ends, before relaxing and in one cell of its face, in Rb₂Te, Rb₂Te at 3.0 Å"], "other_endings": [], "bonding": "shortest distance across 2.52 Å (Te–Cu, the film's atom first); contacts within 1.17 times their covalent radii and 0.7 Å of both atoms' shortest: Te–Cu 1.0 per nm² at 2.52 Å, Te–Ag 2.1 per nm² at 2.91–2.99 Å, Rb–S 5.2 per nm² at 3.06–3.62 Å, Rb–Ag 4.2 per nm² at 3.57–3.63 Å, Rb–Cu 3.1 per nm² at 3.61–3.77 Å", "structure": {"cell_A": [[0.0, 8.112, 0.0], [-11.802, 0.0, 0.0], [0.0, 0.0, 53.76]], "symbols": "S Cu Ag Ag Cu S S Cu Ag Ag Cu S S Cu Ag Ag Cu S S Cu Ag Ag Cu S S Cu Ag Ag Cu S S Cu Ag Ag Cu S S Cu Ag Ag Cu S S Cu Ag Ag Cu S S Cu Ag Ag Cu S S Cu Ag Ag Cu S S Cu Ag Ag Cu S S Cu Ag Ag Cu S S Cu Ag Ag Cu S S Cu Ag Ag Cu S S Cu Ag Ag Cu S S Cu Ag Ag Cu S S Cu Ag Ag Cu S S Cu Ag Ag Cu S S Cu Ag Ag Cu S S Cu Ag Ag Cu S S Cu Ag Ag Cu S Rb Rb Te Rb Rb Te Rb Rb Te Rb Rb Te Rb Rb Te Rb Rb Te Rb Rb Te Rb Rb Te Rb Rb Te Rb Rb Te Rb Rb Te Rb Rb Te", "substrate_atoms": 126, "positions_from_the_learned_potential_A": [[-7.86, 6.08, 6.89], [-5.89, 6.08, 7.95], [-7.85, 4.11, 8.31], [-7.86, 8.04, 8.31], [-5.89, 2.01, 8.84], [-3.93, 2.03, 9.59], [-5.89, 6.08, 10.29], [-3.93, 6.08, 11.37], [-5.89, 4.08, 11.69], [-5.9, 8.08, 11.71], [-3.93, 2.02, 11.92], [-5.9, 2.03, 13.01], [-3.93, 6.08, 13.65], [-5.9, 6.08, 14.73], [-7.87, 4.06, 15.01], [-7.87, 0.0, 15.01], [-5.9, 2.03, 15.28], [-7.87, 2.03, 16.37], [-5.9, 6.08, 17.01], [-7.87, 6.08, 18.09], [-5.9, 4.06, 18.37], [-5.9, 0.0, 18.37], [-7.87, 2.03, 18.64], [-5.9, 2.03, 19.73], [-7.87, 6.08, 20.37], [-5.9, 6.08, 21.45], [-7.87, 4.06, 21.73], [-7.87, 0.0, 21.73], [-5.9, 2.03, 22.0], [-7.87, 2.03, 23.09], [-5.9, 6.08, 23.72], [-7.88, 6.04, 24.82], [-5.89, 3.99, 24.94], [-5.92, 0.04, 24.97], [-7.92, 2.04, 25.37], [-5.9, 2.02, 26.37], [-7.6, 6.04, 27.12], [-5.9, 6.06, 28.8], [-7.8, 3.98, 28.33], [-7.86, 0.02, 28.28], [-5.9, 1.98, 28.66], [-7.87, 1.98, 29.68], [-3.92, 6.08, 6.89], [-1.95, 6.08, 7.95], [-3.92, 4.11, 8.31], [-3.93, 8.04, 8.31], [-1.96, 2.01, 8.84], [-11.8, 2.03, 9.59], [-1.96, 6.08, 10.29], [-11.79, 6.08, 11.37], [-1.96, 4.08, 11.69], [-1.97, 8.08, 11.71], [-0.0, 2.02, 11.92], [-1.97, 2.03, 13.01], [-0.0, 6.08, 13.65], [-1.97, 6.08, 14.73], [-3.93, 4.06, 15.01], [-3.93, 0.0, 15.01], [-1.97, 2.03, 15.28], [-3.93, 2.03, 16.37], [-1.97, 6.08, 17.01], [-3.93, 6.08, 18.09], [-1.97, 4.06, 18.37], [-1.97, 0.0, 18.37], [-3.93, 2.03, 18.64], [-1.97, 2.03, 19.73], [-3.93, 6.08, 20.37], [-1.97, 6.08, 21.45], [-3.93, 4.06, 21.73], [-3.93, 0.0, 21.73], [-1.97, 2.03, 22.0], [-3.93, 2.03, 23.09], [-1.97, 6.08, 23.72], [-3.92, 6.06, 24.81], [-1.89, 4.09, 25.15], [-2.0, 8.09, 25.15], [-3.87, 2.03, 25.39], [-1.9, 2.03, 26.47], [-4.25, 6.04, 27.11], [-2.13, 5.97, 27.49], [-3.95, 3.94, 28.21], [-3.89, 0.04, 28.19], [-1.77, 2.06, 28.74], [-3.89, 1.98, 29.61], [-11.79, 6.08, 6.89], [-9.82, 6.08, 7.95], [-11.79, 4.11, 8.31], [-11.79, 8.04, 8.31], [-9.83, 2.01, 8.84], [-7.86, 2.03, 9.59], [-9.83, 6.08, 10.29], [-7.86, 6.08, 11.37], [-9.83, 4.08, 11.69], [-9.84, 8.08, 11.71], [-7.87, 2.02, 11.92], [-9.83, 2.03, 13.01], [-7.87, 6.08, 13.65], [-9.83, 6.08, 14.73], [0.0, 4.06, 15.01], [0.0, 0.0, 15.01], [-9.83, 2.03, 15.28], [0.0, 2.03, 16.37], [-9.83, 6.08, 17.01], [0.0, 6.08, 18.09], [-9.83, 4.06, 18.37], [-9.83, 0.0, 18.37], [0.0, 2.03, 18.64], [-9.83, 2.03, 19.73], [0.0, 6.08, 20.37], [-9.83, 6.08, 21.45], [0.0, 4.06, 21.73], [0.0, 0.0, 21.73], [-9.83, 2.03, 22.0], [0.0, 2.03, 23.09], [-9.83, 6.08, 23.72], [-11.8, 6.15, 24.87], [-9.9, 4.09, 25.16], [-9.8, 8.09, 25.16], [-11.78, 2.01, 25.33], [-9.87, 2.03, 26.48], [-0.02, 6.25, 27.2], [-9.72, 5.96, 27.48], [-0.07, 4.41, 28.98], [-0.08, 7.9, 29.13], [-9.97, 2.06, 28.75], [-11.78, 2.13, 30.05], [-0.2, 3.99, 46.87], [-0.2, 0.07, 46.87], [-3.15, 2.03, 46.78], [-3.15, 0.04, 43.78], [-3.14, 4.02, 43.78], [-0.2, 6.08, 43.87], [-0.19, 4.09, 40.73], [-0.19, 8.07, 40.73], [-3.14, 2.03, 40.73], [-3.14, 0.04, 37.65], [-3.14, 4.02, 37.65], [-0.19, 6.08, 37.65], [-0.19, 4.08, 34.57], [-0.19, 8.11, 34.58], [-3.17, 2.03, 34.66], [-3.07, 8.03, 31.72], [-3.01, 4.09, 31.66], [-0.16, 6.12, 31.44], [-6.1, 3.99, 46.87], [-6.1, 0.07, 46.87], [-9.05, 2.03, 46.78], [-9.05, 0.04, 43.78], [-9.05, 4.02, 43.78], [-6.1, 6.08, 43.87], [-6.09, 4.09, 40.73], [-6.09, 8.07, 40.73], [-9.05, 2.03, 40.73], [-9.04, 0.04, 37.65], [-9.05, 4.02, 37.65], [-6.09, 6.08, 37.65], [-6.11, 4.08, 34.48], [-6.11, 8.07, 34.5], [-9.05, 2.03, 34.67], [-9.1, 8.1, 31.69], [-9.14, 4.04, 31.65], [-6.08, 6.05, 31.3]], "relaxed_positions_A": [[-7.86, 6.08, 6.89], [-5.89, 6.08, 7.95], [-7.85, 4.11, 8.31], [-7.86, 8.04, 8.31], [-5.89, 2.01, 8.84], [-3.93, 2.03, 9.59], [-5.89, 6.08, 10.29], [-3.93, 6.08, 11.37], [-5.89, 4.08, 11.69], [-5.9, 8.08, 11.71], [-3.93, 2.02, 11.92], [-5.9, 2.03, 13.01], [-3.93, 6.08, 13.65], [-5.9, 6.08, 14.73], [-7.87, 4.06, 15.01], [-7.87, 0.0, 15.01], [-5.9, 2.03, 15.28], [-7.87, 2.03, 16.37], [-5.9, 6.08, 17.01], [-7.87, 6.08, 18.09], [-5.9, 4.06, 18.37], [-5.9, 0.0, 18.37], [-7.87, 2.03, 18.64], [-5.9, 2.03, 19.73], [-7.87, 6.08, 20.37], [-5.9, 6.08, 21.45], [-7.87, 4.06, 21.73], [-7.87, 0.0, 21.73], [-5.9, 2.03, 22.0], [-7.87, 2.03, 23.09], [-5.9, 6.08, 23.72], [-7.88, 6.05, 24.83], [-5.89, 3.99, 24.94], [-5.92, 0.04, 24.97], [-7.92, 2.04, 25.37], [-5.9, 2.02, 26.37], [-7.62, 6.04, 27.12], [-5.9, 6.06, 28.79], [-7.8, 3.98, 28.33], [-7.87, 0.01, 28.27], [-5.9, 1.97, 28.65], [-7.87, 1.98, 29.67], [-3.92, 6.08, 6.89], [-1.95, 6.08, 7.95], [-3.92, 4.11, 8.31], [-3.93, 8.04, 8.31], [-1.96, 2.01, 8.84], [-11.8, 2.03, 9.59], [-1.96, 6.08, 10.29], [-11.79, 6.08, 11.37], [-1.96, 4.08, 11.69], [-1.97, 8.08, 11.71], [-0.0, 2.02, 11.92], [-1.97, 2.03, 13.01], [0.0, 6.08, 13.65], [-1.97, 6.08, 14.73], [-3.93, 4.06, 15.01], [-3.93, 0.0, 15.01], [-1.97, 2.03, 15.28], [-3.93, 2.03, 16.37], [-1.97, 6.08, 17.01], [-3.93, 6.08, 18.09], [-1.97, 4.06, 18.37], [-1.97, 0.0, 18.37], [-3.93, 2.03, 18.64], [-1.97, 2.03, 19.73], [-3.93, 6.08, 20.37], [-1.97, 6.08, 21.45], [-3.93, 4.06, 21.73], [-3.93, 0.0, 21.73], [-1.97, 2.03, 22.0], [-3.93, 2.03, 23.09], [-1.97, 6.08, 23.72], [-3.92, 6.06, 24.82], [-1.89, 4.09, 25.15], [-1.99, 8.09, 25.14], [-3.87, 2.03, 25.39], [-1.9, 2.03, 26.47], [-4.24, 6.04, 27.11], [-2.13, 5.97, 27.49], [-3.94, 3.93, 28.21], [-3.89, 0.03, 28.19], [-1.76, 2.06, 28.74], [-3.89, 1.98, 29.61], [-11.79, 6.08, 6.89], [-9.82, 6.08, 7.95], [-11.79, 4.11, 8.31], [-11.79, 8.04, 8.31], [-9.83, 2.01, 8.84], [-7.86, 2.03, 9.59], [-9.83, 6.08, 10.29], [-7.86, 6.08, 11.37], [-9.83, 4.08, 11.69], [-9.84, 8.08, 11.71], [-7.87, 2.02, 11.92], [-9.83, 2.03, 13.01], [-7.87, 6.08, 13.65], [-9.83, 6.08, 14.73], [0.0, 4.06, 15.01], [0.0, 0.0, 15.01], [-9.83, 2.03, 15.28], [0.0, 2.03, 16.37], [-9.83, 6.08, 17.01], [0.0, 6.08, 18.09], [-9.83, 4.06, 18.37], [-9.83, 0.0, 18.37], [0.0, 2.03, 18.64], [-9.83, 2.03, 19.73], [0.0, 6.08, 20.37], [-9.83, 6.08, 21.45], [0.0, 4.06, 21.73], [0.0, 0.0, 21.73], [-9.83, 2.03, 22.0], [0.0, 2.03, 23.09], [-9.83, 6.08, 23.72], [-11.8, 6.15, 24.87], [-9.9, 4.09, 25.16], [-9.8, 8.09, 25.16], [-11.78, 2.0, 25.33], [-9.87, 2.03, 26.48], [-0.02, 6.26, 27.19], [-9.73, 5.96, 27.48], [-0.07, 4.41, 28.98], [-0.08, 7.9, 29.13], [-9.97, 2.05, 28.75], [-11.77, 2.13, 30.04], [-0.2, 3.99, 46.88], [-0.2, 0.07, 46.88], [-3.15, 2.03, 46.78], [-3.14, 0.04, 43.78], [-3.14, 4.02, 43.78], [-0.2, 6.09, 43.88], [-0.19, 4.1, 40.74], [-0.19, 8.07, 40.74], [-3.14, 2.03, 40.74], [-3.14, 0.04, 37.65], [-3.14, 4.02, 37.65], [-0.19, 6.08, 37.65], [-0.19, 4.08, 34.57], [-0.19, 8.11, 34.58], [-3.16, 2.03, 34.66], [-3.07, 8.03, 31.72], [-3.01, 4.09, 31.66], [-0.16, 6.12, 31.43], [-6.1, 3.99, 46.88], [-6.1, 0.07, 46.88], [-9.05, 2.03, 46.78], [-9.05, 0.04, 43.78], [-9.04, 4.02, 43.78], [-6.1, 6.09, 43.88], [-6.09, 4.1, 40.74], [-6.09, 8.07, 40.74], [-9.04, 2.03, 40.74], [-9.04, 0.04, 37.65], [-9.04, 4.02, 37.65], [-6.09, 6.08, 37.65], [-6.1, 4.08, 34.48], [-6.1, 8.07, 34.5], [-9.04, 2.03, 34.67], [-9.1, 8.1, 31.69], [-9.14, 4.04, 31.64], [-6.08, 6.05, 31.3]], "largest_force_eV_per_A": 0.077}, "notes_on_the_results": {"warnings": ["Alone, the slab of AgCuS has rearranged, moving an atom of Cu by 2.1 Å. Its bare levels are that slab's, and the work is measured against it."]}, "run_times": ["structure search with the learned potential PET-MAD and D3 (162 atoms): 365 s on 16 vCPUs (AMD EPYC).", "r²SCAN+rVV10 potentials and edges of a bulk crystal in our DFT code, 2 runs (3 to 6 atoms): 4 to 9 s each on 16 vCPUs (AMD EPYC).", "HSE06 band edges of a bulk crystal in our DFT code, 2 runs (3 to 6 atoms): 5 to 13 s each on 16 vCPUs (AMD EPYC).", "r²SCAN+rVV10 relaxation of a slab in our DFT code, 3 runs (36 to 162 atoms): 19 to 344 s each on 16 vCPUs (AMD EPYC).", "r²SCAN+rVV10 single point of a slab in our DFT code, 3 runs (36 to 162 atoms): 16 to 681 s each on 16 vCPUs (AMD EPYC, Intel Xeon)."]}